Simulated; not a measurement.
{"formula": "BaSc2Pt9", "space_group": "R-3m", "property": "orbital make-up of the electronic states", "method": {"name": "r²SCAN, with Löwdin's projections of the states", "program": "our DFT code", "known_error": "In our tests on 61 crystals, our DFT code and VASP agreed within 0.05 eV on a centre and 1 point on a share nine times in ten, but another choice of orbitals often changes a share by 10 to 60% of itself, and typically moves a centre by 0.1 eV, or by 0.3 for an early metal's d and 0.7 for a metal's p."}, "notes": ["Our DFT code projects the states on free atoms' orbitals, made orthogonal by Löwdin's method, and our own script averages over energy, so counts and shares are approximate.", "A shell's centre is the mean energy of the middle 80% of its filled states, over all its element's atoms, and its marks are the means around their 10% and 90% points. Its count includes its share of the bonds, so a formally empty shell has one too.", "Energies are from the Fermi level, and states are counted down to −12 eV, or −17 for Ba 5p and Sc 3d. A shell may have gaps between its marks, so its centre is a mean and needn't be a level. Weight in a distant band can pull a mark far out, and the centre too.", "Densities of states are of both spins, and are converged to about 5%, except beside narrow peaks and in dips. Those at the Fermi level are averaged over about 0.1 eV, so beside a steep edge they take in its tail.", "The rest of the states lies in shells that aren't named, such as most elements' outer s, or in no orbital, as between the atoms. Most metals' empty p shells aren't projected on, so their neighbours' counts and shares take in part of that weight.", "The empty d shell of Ba is projected on for the shares, and not for the counts.", "The d shells of Ba and Sc are wide enough to take in part of the neighbours' states, so their weight in the filled states and at the Fermi level can be too high.", "These states are calculated without spin–orbit coupling, which would split Ba 5p and Pt 5d."], "values": {"filled_shells": {"Ba 5p": {"electrons_per_atom": 6.0, "centre_eV": -12.68, "lower_mark_eV": -12.8, "upper_mark_eV": -10.4}, "Sc 3d": {"electrons_per_atom": 1.7, "centre_eV": -2.86, "lower_mark_eV": -5.6, "upper_mark_eV": -0.5}, "Pt 5d": {"electrons_per_atom": 9.0, "centre_eV": -3.4, "lower_mark_eV": -5.8, "upper_mark_eV": -1.1}}, "states_at_the_fermi_level_per_eV_per_atom": 0.79, "mean_states_per_eV_per_atom_in_ranges_from_the_fermi_level": {"−1.5 to 0 eV": 0.91, "−0.3 to 0 eV": 0.66, "0 to 0.3 eV": 0.68, "0 to 1.5 eV": 0.76}, "shares_at_the_fermi_level_percent": {"Pt 5d": 55, "Sc 3d": 16, "Ba 5d": 5, "the rest": 24}, "states_at_the_fermi_level_per_eV_per_atom_of_its_element": {"Ba 5d": 0.47, "Sc 3d": 0.74, "Pt 5d": 0.58}}, "structure": {"cell": {"a": 5.409, "c": 25.98}, "sites": [["Ba", "3a", 0, 0, 0], ["Sc", "6c", 0, 0, 0.1441], ["Pt", "3b", 0, 0, 0.5], ["Pt", "6c", 0, 0, 0.3323], ["Pt", "18h", 0.1635, 0.8365, 0.2454]], "relaxed_in": "r²SCAN", "starting_structure": "a guess, made by putting other elements into a known structure and scaling its cell"}, "ground_state": {"method": "r²SCAN", "program": "our DFT code", "energy_above_hull_meV_per_atom": 195, "magnetic_order": "none"}, "notes_on_the_results": {"notes": ["Within 1.5 eV of the Fermi level the density of states, per eV and atom and averaged over about 0.1 eV, is highest (1.60) at −1.35 eV. Within 1.5 eV of the Fermi level it is lowest (0.30) at +0.55 eV."]}, "run_times": {"this_property": ["Our DFT code, r²SCAN single point with density of states, 2 runs (12 atoms, 8×8×8 k-mesh, 14×14×14 k-mesh for the density of states): 26 to 32 s each on 16 vCPUs (AMD EPYC).", "Of these, the runs added for the analysis of the shells (methods run: r²SCAN) used 6.9 vCPU-minutes.", "Of these, the runs added for the analysis of the Fermi level (methods run: r²SCAN) used 8.5 vCPU-minutes.", "A calculation may also rest on runs that weren't added for it."]}}